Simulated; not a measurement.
{"series": "Adsorption of the hydrides of group 15 on bare AlN(10-10)", "what_changes": "the element", "about": "These values are gathered from the members' own records, and the series may have further members that aren't given here. A pair of members is compared in the methods that have both. The methods disagree on it if two put it in opposite orders, each by more than any stated margin, and it's otherwise too close to tell if one is within that margin. Signs are counted likewise. A percentage is null where the mean size is within the margin. Agreement between methods doesn't show that they're right.", "quantities": [{"quantity": "adsorption energy, in eV", "methods_and_checks": ["Plane-wave PAW DFT, with one adsorbate in a periodic slab's cell. A learned potential proposed the poses, r²SCAN+rVV10 relaxed the best, and the other functionals took its lowest structure, which they relaxed again on metals and left as it was elsewhere, so another form may be lower in them. Each value is for the lowest structure found in which the adsorbate stays whole, counted from the clean slab and the free adsorbate, and is negative for binding. A member that reacted in every start, or in effect in its lowest structure, is missing. Reactions weren't searched for and no barrier was calculated, so a member with no remark on a lower product may be only metastable too. Members can also differ in their cell, as each one's coverage shows, and unlike surfaces in their slab's thickness and in how fully they're ended."], "members": [{"member": "NH3", "note": "1.1 per nm²; N bonded to the surface's Al at 1.99 Å, hydrogen-bonded; its class is unchecked against measurements", "r²SCAN+rVV10": -1.94, "rev-vdW-DF2": -1.8, "RPBE-D3": -1.73, "HSE06-D3": -1.95, "ωB97M-V": -1.88}, {"member": "PH3", "note": "1.1 per nm²; P bonded to the surface's Al at 2.51 Å; its class is unchecked against measurements", "r²SCAN+rVV10": -1.13, "rev-vdW-DF2": -1.04, "RPBE-D3": -1.06, "HSE06-D3": -1.27, "ωB97M-V": -1.08}, {"member": "AsH3", "note": "1.1 per nm²; As bonded to the surface's Al at 2.61 Å; the search also met a lower product of a reaction, at -2.13 eV in r²SCAN+rVV10; its class is unchecked against measurements", "r²SCAN+rVV10": -0.95, "rev-vdW-DF2": -0.84, "RPBE-D3": -0.89, "HSE06-D3": -1.14, "ωB97M-V": -0.94}], "agreement": {"margin": 0.05, "all methods": {"on_each_member's_sign": {"agree": 3, "disagree": 0}, "on_each_pair's_order": {"agree": 3, "disagree": 0}}, "rev-vdW-DF2 against r²SCAN+rVV10": {"on_each_member's_sign": {"agree": 3, "disagree": 0}, "on_each_pair's_order": {"agree": 3, "disagree": 0}, "mean_difference": 0.113, "mean_absolute_difference_as_percent_of_the_mean_size": 8.5, "mean_absolute_difference_in_changes_between_members_as_percent_of_their_mean_size": 5.1}, "RPBE-D3 against r²SCAN+rVV10": {"on_each_member's_sign": {"agree": 3, "disagree": 0}, "on_each_pair's_order": {"agree": 3, "disagree": 0}, "mean_difference": 0.113, "mean_absolute_difference_as_percent_of_the_mean_size": 8.5, "mean_absolute_difference_in_changes_between_members_as_percent_of_their_mean_size": 15.2}, "HSE06-D3 against r²SCAN+rVV10": {"on_each_member's_sign": {"agree": 3, "disagree": 0}, "on_each_pair's_order": {"agree": 3, "disagree": 0}, "mean_difference": -0.113, "mean_absolute_difference_as_percent_of_the_mean_size": 8.5, "mean_absolute_difference_in_changes_between_members_as_percent_of_their_mean_size": 18.2}, "ωB97M-V against r²SCAN+rVV10": {"on_each_member's_sign": {"agree": 3, "disagree": 0}, "on_each_pair's_order": {"agree": 3, "disagree": 0}, "mean_difference": 0.04, "mean_absolute_difference_as_percent_of_the_mean_size": 3.0, "mean_absolute_difference_in_changes_between_members_as_percent_of_their_mean_size": 5.1}}}]}